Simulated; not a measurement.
{"formula": "K2ZrNb6Cl18", "space_group": "R-3", "property": "effective masses", "method": {"name": "r²SCAN without spin–orbit coupling or phonons, as the bare bands' conductivity masses, averaged over each edge's carriers at 300 K", "program": "The DFT code and BoltzTraP2 26.3.1", "known_error": "Our tests don't cover masses that fail their checks, or that are from a gap under 0.1 eV."}, "notes": ["Carrier masses, by BoltzTraP2 on the DFT code's bands in r²SCAN without spin–orbit coupling, whose gap is 0.06 eV. They are averaged over the carriers in all of a band edge's valleys at 300 K, with one relaxation time, and over magnetic domains. Below, k is in the reciprocal axes of the conventional cell. The figures in these notes are only a guide, and aren't given as values.", "Values are capped at 50 mₑ. A heavier mass is only rough, and the interpolation's noise can make it far too light.", "The remaining notes are on the crystal's structure and ground state.", "r²SCAN can choose the wrong magnetic order, or give one to a crystal that really has none."], "caution": "Some of these results are doubtful; see the notes after them.", "values": {"electron_mass_mₑ": null, "hole_mass_mₑ": null}, "structure": {"cell": {"a": 9.321, "c": 25.362}, "sites": [["K", "6c", 0, 0, 0.2791], ["Zr", "3a", 0, 0, 0], ["Nb", "18f", 0.0451, 0.2012, 0.5447], ["Cl", "18f", 0.0299, 0.2377, 0.9415], ["Cl", "18f", 0.047, 0.2434, 0.1681], ["Cl", "18f", 0.0517, 0.2329, 0.389]], "relaxed_in": "r²SCAN", "starting_structure": "a guess, made by putting other elements into another crystal's structure, and relaxing or resizing it with learned potentials"}, "ground_state": {"method": "r²SCAN", "program": "dft", "energy_above_hull_meV_per_atom": 31, "magnetic_order": "ferromagnetic"}, "notes_on_the_results": {"notes": ["Electrons, whose edge lies at Γ: 32.4 mₑ in the ab plane and 93 along c, with a harmonic mean of 41.5. Their density-of-states mass, that of one band with both spins which would hold as many carriers as all their valleys do, is 13.0 mₑ. At the edge's own wavevector, the next band of its spin lies 0.01 eV higher. Among the states within 0.1 eV of the edge, that vertical distance falls to zero. The other spin's edge lies about 0.08 eV higher.", "Holes, whose edge lies at the zone-boundary point k = (0, 0.5, 1): 4.90 mₑ in the ab plane and 3.24 along c, with a harmonic mean of 4.19. Their density-of-states mass, that of one band with both spins which would hold as many carriers as all their valleys do, is 1.94 mₑ. At the edge's own wavevector, the next band of its spin lies 0.28 eV lower. Among the states within 0.1 eV of the edge, that vertical distance falls to about 0.18 eV. The other spin's edge lies about 1.11 eV lower.", "With a gap under 0.1 eV the masses are unsure, since a slight error in the levels could close it, or change a light mass greatly.", "The remaining notes are on the crystal's structure and ground state.", "A distortion to a lower symmetry strains the crystal by up to 0.3% and shifts atoms by up to 0.04 Å, which is averaged out in the structure that is given.", "Without a U, the gap in r²SCAN of a compound with moments on an open d shell can be several times too narrow."]}, "run_times": {"this_property": ["r²SCAN single point with band energies, 6 runs (27 atoms, 168 k-points, spin-polarised): from 71 s (bands at 33 k-points) to 8.1 min (bands at 295 k-points) on 16 vCPUs, summing to 27 min.", "BoltzTraP2, band interpolation and Boltzmann transport (27 atoms, 16 bands, 339 irreducible k-points): 6 s on 4 vCPUs (Intel Xeon).", "Together these used 7.2 vCPU-hours."]}}